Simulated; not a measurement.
{"formula": "EuFe2AsN", "space_group": "Cmcm", "property": "magnetic ground state among collinear orders", "method": {"name": "r²SCAN", "program": "dft", "known_error": "On metals of V to Ni other than oxides and halides in our tests, it told rightly whether a magnet has a net moment or is an antiferromagnet in 82 of 96, made strong magnets' net moments 14% too large on average, and gave moments to 13 of 22 that have no magnetic order. Its competing phases and elements may have used any of our builds. Put on one zero, their energies agreed within 0.13 meV per atom in nine of ten, but about one magnetic run in fifty ended in another state."}, "notes": ["The moments are spins alone, and a site's is that within a sphere whose radius is about 0.4 of its atom's shortest bond.", "r²SCAN can make the volume of a compound of divalent Eu 5% too small.", "Plain r²SCAN's moments in the antiferromagnetic metals that we tested were about right where the measured ones are large, but 1 to 2 μB too high where those are about 2 μB or less. Plain r²SCAN also gives moments, small or large, to many metals that have no magnetic order."], "caution": "Some of these results are doubtful; see the notes after them.", "structure": {"cell": {"a": 3.691, "b": 11.002, "c": 7.321}, "sites": [["Eu", "4c", 0, 0.4608, 0.25], ["Fe", "8f", 0, 0.1649, 0.0498], ["As", "4c", 0, 0.7335, 0.25], ["N", "4a", 0, 0, 0]], "relaxed_in": "r²SCAN", "starting_structure": "a guess, made by putting other elements into another crystal's structure, and relaxing or resizing it with learned potentials"}, "values": {"magnetic_order": "antiferromagnetic", "kind_of_order_is_decided_in_this_method": true, "net_moment_μB_per_formula_unit": 0.0, "site_moments_μB": {"Eu": [6.55, -6.55], "Fe": [2.51, -2.51]}, "list_of_orders": [{"order": "the ground state's order (spins opposed in none of the Fe–Fe pairs at 2.67 Å, all at 2.91 Å, all at 3.81 Å and half of the Eu–Fe pairs at 3.59 Å)", "energy_meV_per_magnetic_atom": -157}, {"order": "spins opposed in none of the Fe–Fe pairs at 2.67 Å, none at 2.91 Å, all at 3.81 Å and none of the Eu–Fe pairs at 3.59 Å", "energy_meV_per_magnetic_atom": -84}, {"order": "spins opposed in none of the Fe–Fe pairs at 2.67 Å, none at 2.91 Å, all at 3.81 Å and all of the Eu–Fe pairs at 3.59 Å", "energy_meV_per_magnetic_atom": -82}, {"order": "Eu opposed to Fe (spins opposed in none of the Fe–Fe pairs at 2.67 Å, none at 2.91 Å, none at 3.81 Å and all of the Eu–Fe pairs at 3.59 Å)", "energy_meV_per_magnetic_atom": -24}, {"order": "parallel spins", "energy_meV_per_magnetic_atom": 0}]}, "ground_state": {"method": "r²SCAN", "program": "dft", "energy_above_hull_meV_per_atom": 0}, "notes_on_the_results": {"notes": ["By their coarse meshes of k-points, the list's energies can be several meV off.", "Fe spins are parallel out to 2.73 Å, and opposed in all of the Fe–Fe pairs at 2.93 Å and in 1/3 at 3.69 Å. Eu spins are parallel out to 3.69 Å, and opposed in all of the Eu–Eu pairs at 3.76 Å and in all at 5.27 Å. The pairs of Fe spins that N bridges at over 140° are Fe–N–Fe at 3.70 Å (180°), all opposed.", "This is the lowest state found from 24 collinear starts. The list's distances and energies, per Eu or Fe atom, are from rougher runs with fewer k-points, on the structure relaxed from parallel spins. With the two compared states relaxed and with the full k-points, this state lies 176 meV per Eu or Fe atom below parallel spins. The list leaves out further states, from −79 up.", "In its magnetic order, a distortion strains the crystal by up to 0.3%, which is averaged out in the structure that is given.", "r²SCAN puts europium's filled 4f states too high, which often closes a gap. In that functional the crystal's electrons nearly fill whole bands, so the real one may well be a semiconductor."]}}